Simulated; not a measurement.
{"reaction": "Ru(acac)2(CO)2 + CH3OH → Ru(CH3O)(acac)(CO)2 + Hacac", "what": "Protolysis in the gas: the CH3O of CH3OH takes the place of acac on Ru, and that leaves with its H.", "abbreviations": {"Hacac": "acetylacetone (enol), C5H8O2", "acac": "acetylacetonate, C5H7O2"}, "about": "One reaction of two uncharged molecules in the gas. The first is a precursor for atomic layer or chemical vapour deposition, a fragment of one or the product of its earlier exchanges, and the other a co-reactant, etchant, by-product or radical that it may meet. Such reactions run where doses overlap, and are only analogues of those on a surface. The reaction was listed by rule, so the same pair may react faster in another way, and its molecules may never have been made. Each is taken as a monomer, though some, such as BH3 and many of Al's, dimerise. Formulas show which atoms are joined, and no multiple bonds.", "method": {"program": "PySCF 2.15.1, in Gaussian basis sets with density fitting. Elements beyond Kr have scalar-relativistic core potentials, and lighter ones no relativity.", "search": "The learned potential OrbMol-v2 searched each molecule's shapes, conformers and spins. It sought the path from random guesses with the bonds half made, and by drawing the free molecules together, and followed each saddle down on both sides. Isomers of one complex are taken to interconvert freely.", "structures": "The lowest few forms of each molecule and the lowest path's saddles were relaxed in ωB97X-D3(BJ), in def2-TZVP with def2-SVP on C and H. So were that path's intermediates, and the reactants' complex and the deepest one where the potential binds them by over 34 kJ/mol, in one whole spin. That functional also gave the harmonic vibrations (by finite differences), the dipoles, the Mayer bond orders and the Hirshfeld charges, whose free atoms are spherical, spin-restricted Hartree–Fock ones.", "energies": "Single points on those structures in def2-TZVPD, with no counterpoise correction. ωB97M-V is the main method, and each molecule has the spin that is lowest in it. Open shells are unrestricted, and so is a singlet saddle, pair's complex or molecule with a partly filled d shell, where ωB97X-D3(BJ) finds that lower. Those states were tested for stability only in that functional, from which the others start. The d⁰ molecules of Cr, Ru and Os were tested too, unless a doubt says otherwise, but are taken as open shells only where all four functionals prefer that by 8 kJ/mol or more, since exact exchange favours it. Other singlet molecules are restricted and untested. r²SCAN has no exact exchange, and usually puts barriers too low. Spin–orbit coupling is left out, but for the levels of free O, OH and halogen atoms, which are from separate first-order PBE0 runs in our DFT code.", "thermal_terms": "Ideal gases at 1 bar, of rigid rotors with unscaled harmonic vibrations, each in one conformer. The entropy of modes under about 100 cm⁻¹ is damped by Grimme's formula. All the methods share these terms."}, "known_errors": ["Against measurements on small molecules, ωB97M-V missed three of our five marks. Its reaction enthalpies are off by 7 kJ/mol on average (8%) in 27 cases with no transition metal, which passed, and by 20 (24%) in 14 with one, which missed. Its 16 rates of abstraction are off threefold on average, which passed. Its 12 other rates are off twentyfold, and their changes between like cases by 106%, which missed. The worst are its only two of transition metals: Ti(NMe2)4 with NH3 is ten million times too slow, for no known reason, and Fe(CO)4 with H2, which changes spin, 20,000 times too fast. Its 20 activation energies are off by 7 kJ/mol (42%), which missed. In that order CCSD(T), which lacks that Ti case, is off by 6%, 16%, elevenfold, eightfold and 21%. Four more cases have no calculated rate. Nearly all the rates are of silanes and germanes, and none is of Mo, W, Ru, Rh or Ir, nor of an exchange between centres, a silylation, an addition to an oxo or a transfer of O.", "In 47 random cases with a rate, most of them small, a separate search from other random starts gave one over ten times higher in 1 (2%), by 300,000 times, and over ten times lower in 2.", "DFT refines only the potential's lowest saddle for a stage, unless that fails. "], "molecules": {"Ru(acac)2(CO)2": {"spin": "singlet", "reacting_bonds": ["Ru–O 2.05 Å, order 0.52; summed over that group's 2 donor atoms, 0.96"], "charges_e": ["Ru +0.45"], "dipole_D": 2.99, "symmetry_number": 2}, "CH3OH": {"spin": "singlet", "reacting_bonds": ["H–O 0.96 Å, order 0.98"], "dipole_D": 1.78, "symmetry_number": 1}, "Ru(CH3O)(acac)(CO)2": {"spin": "singlet", "reacting_bonds": ["Ru–O 1.94 Å, order 0.85"], "charges_e": ["Ru +0.50"], "dipole_D": 4.4, "symmetry_number": 1}, "Hacac": {"spin": "singlet", "reacting_bonds": ["H–O 1.01 Å, order 0.86"], "dipole_D": 3.23, "symmetry_number": 1}}, "reaction_enthalpy_at_298_K_kJ_mol": {"ωB97M-V": 150.8, "PW6B95-D3(BJ)": 138.3, "PBE0-D3(BJ)": 132.0, "r²SCAN-D4": 135.4, "range": "18.8 kJ/mol, 14% of their mean size", "signs": "agree"}, "of_which_zero_point_kJ_mol": -1.9, "reaction_entropy_at_298_K_J_mol_K": 41.0, "ωB97M-V_reaction_free_energy_at_1_bar_kJ_mol": {"100 °C": 135.2, "200 °C": 130.8, "300 °C": 126.3, "400 °C": 121.8}, "paths": [{"whole_spin": "singlet", "tries": 72, "path": "The lowest found, which DFT didn't confirm whole, so it has no rate. A lower one may exist.", "stages": [{"unchecked": "On the potential the free products can fall together into the reactants' complex with no barrier. DFT's check of that failed."}], "lowest_complexes_found": [{"what": "the reactants' complex", "enthalpy_over_the_free_reactants_at_298_K_kJ_mol": {"ωB97M-V": -35.5, "PW6B95-D3(BJ)": -32.1, "PBE0-D3(BJ)": -34.1, "r²SCAN-D4": -34.6, "range": "3.4 kJ/mol, 10% of their mean size", "signs": "agree"}, "entropy_at_298_K_J_mol_K": -150.8, "parting": ["Ru–O 2.05 Å, order 0.52; summed over that group's 2 donor atoms, 0.89", "H–O 0.97 Å, order 0.94"], "forming": ["Ru–O 4.18 Å, order 0.00", "H–O 1.90 Å, order 0.03"], "charge_on_the_first_reactants_atoms_e": 0.08}]}], "run_times": ["search over shapes, conformers and spins, with the learned potential OrbMol-v2 (33 atoms): 311 s on 16 vCPUs (AMD EPYC).", "ωB97X-D3(BJ) relaxations and vibrations, and single points in four functionals, in PySCF (33 atoms): 7,561 s on 32 vCPUs (AMD EPYC).", "search over shapes, conformers and spins, with the learned potential OrbMol-v2, 3 runs (6 to 24 atoms): 12 to 240 s each on 4 vCPUs (AMD EPYC).", "ωB97X-D3(BJ) relaxations and vibrations, and single points in four functionals, in PySCF (6 atoms): 31 s on 4 vCPUs (AMD EPYC).", "ωB97X-D3(BJ) relaxations and vibrations, and single points in four functionals, in PySCF (24 atoms): 6,606 s on 16 vCPUs (Intel Xeon).", "ωB97X-D3(BJ) relaxations and vibrations, and single points in four functionals, in PySCF (15 atoms): 399 s on 8 vCPUs (AMD EPYC).", "search for a reaction's path, with the learned potential OrbMol-v2 (39 atoms): 1,382 s on 16 vCPUs (Intel Xeon).", "single points along a path in PySCF, with no result as it passed its time limit: 60,004 s on 32 vCPUs (AMD EPYC).", "single points along a path in PySCF, with no result as it passed its time limit: 60,004 s on 60 vCPUs (Intel Xeon).", "ωB97X-D3(BJ) relaxation of a complex, its vibrations, and single points in four functionals, in PySCF (39 atoms): 14,144 s on 32 vCPUs (AMD EPYC)."]}